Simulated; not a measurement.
{"series": "Ta clusters on bare TiN(111), ending in Ti", "what_changes": "the number of atoms", "about": "These values are gathered from the members' own records, and the series may have further members that aren't given here. A pair of members is compared in the methods that have both. The methods disagree on it if two put it in opposite orders, each by more than any stated margin, and it's otherwise too close to tell if one is within that margin. Signs are counted likewise. A percentage is null where the mean size is within the margin. Agreement between methods doesn't show that they're right.", "quantities": [{"quantity": "binding of the last atom, against a lone adatom, in eV", "methods_and_checks": ["Slab DFT in our DFT code, on the lowest flat and heaped clusters that a search with learned potentials and DFT found. Each semilocal method relaxed those, and any hybrid's or VASP's values are single points. A positive binding is a gain. One that breaks or much stretches a bond of the slab counts as reacted, and is used only where no other was found, or where most clusters react. A cluster is heaped if an atom sits on top of others, or stands over 1.2 Å above one and clearly further from the slab, so an upright one counts. Any other is called flat, and can be tilted, puckered or even three-dimensional. Either may be a saddle. This method missed our own marks against measurements. In r²SCAN+rVV10, dimers' binding on metals had a median error of 47% (0.09 eV; always guessing the measured median gives 34%), too strong in 6 of 14, with the right sign in 10 of 11 changes over 0.1 eV. Lone atoms' binding, nearly all on metals, had a median error of 26% (0.53 eV; always guessing the measured median gives 15%), too strong in 21 of 26, with the right sign in 48 of 62 changes over 0.1 eV. Whether the flat cluster of six is the lower gave the observed wetting in 50 of 59 pairs, and wrongly said 'wets' in 9 and 'does not wet' in 0, while guessing that metals alone are wetted gets 50. No nitride, silica or passivated face was among these. The search can miss a form's lowest cluster, and the slab, its mesh or a sheet's cell can be too small. A search of twice the effort from another seed, on 25 random pairs whose surface mostly stays intact, ended over 0.1 eV lower for 8 of 129 structures and as much higher for 1 (by at most 1.2 eV, or 11% of that one's binding against free atoms). It found 6 forms that the first hadn't, and missed 3. With a denser mesh (and a metal one layer thicker) or a wider sheet, the binding per atom of 12 clusters of four against free atoms moved by at most 0.09 eV (2%). Heaped less flat moved by at most 0.11 eV (10% of its mean size), but for one case whose new search missed the lowest heap, by 2.0 eV."], "members": [{"member": "2 atoms", "note": "Its own record lists doubts.", "PBEsol": 1.68, "r²SCAN+rVV10": 1.05, "RPBE": 1.29}, {"member": "3 atoms", "note": "Its own record lists doubts.", "PBEsol": 1.5, "r²SCAN+rVV10": 1.21, "RPBE": 1.29}, {"member": "4 atoms", "note": "Its own record lists doubts.", "PBEsol": 1.63, "r²SCAN+rVV10": 1.31, "RPBE": 1.34}, {"member": "5 atoms", "note": "Its own record lists doubts.", "PBEsol": 1.42, "r²SCAN+rVV10": 1.1, "RPBE": 1.13}, {"member": "6 atoms", "note": "Its own record lists doubts.", "PBEsol": 1.88, "r²SCAN+rVV10": 1.74, "RPBE": 1.73}], "agreement": {"margin": 0.05, "all methods": {"on_each_member's_sign": {"agree": 5, "disagree": 0}, "on_each_pair's_order": {"agree": 6, "disagree": 1, "too_close_to_tell": 3}}, "r²SCAN+rVV10 against PBEsol": {"on_each_member's_sign": {"agree": 5, "disagree": 0}, "on_each_pair's_order": {"agree": 7, "disagree": 1, "too_close_to_tell": 2}, "mean_difference": -0.34, "mean_absolute_difference_as_percent_of_the_mean_size": 21.0, "mean_absolute_difference_in_changes_between_members_as_percent_of_their_mean_size": 91.8}, "RPBE against PBEsol": {"on_each_member's_sign": {"agree": 5, "disagree": 0}, "on_each_pair's_order": {"agree": 7, "disagree": 0, "too_close_to_tell": 3}, "mean_difference": -0.266, "mean_absolute_difference_as_percent_of_the_mean_size": 16.4, "mean_absolute_difference_in_changes_between_members_as_percent_of_their_mean_size": 50.9}}}, {"quantity": "energy per atom over the bulk metal, in eV", "methods_and_checks": ["Slab DFT in our DFT code, on the lowest flat and heaped clusters that a search with learned potentials and DFT found. Each semilocal method relaxed those, and any hybrid's or VASP's values are single points. A positive binding is a gain. One that breaks or much stretches a bond of the slab counts as reacted, and is used only where no other was found, or where most clusters react. A cluster is heaped if an atom sits on top of others, or stands over 1.2 Å above one and clearly further from the slab, so an upright one counts. Any other is called flat, and can be tilted, puckered or even three-dimensional. Either may be a saddle. This method missed our own marks against measurements. In r²SCAN+rVV10, dimers' binding on metals had a median error of 47% (0.09 eV; always guessing the measured median gives 34%), too strong in 6 of 14, with the right sign in 10 of 11 changes over 0.1 eV. Lone atoms' binding, nearly all on metals, had a median error of 26% (0.53 eV; always guessing the measured median gives 15%), too strong in 21 of 26, with the right sign in 48 of 62 changes over 0.1 eV. Whether the flat cluster of six is the lower gave the observed wetting in 50 of 59 pairs, and wrongly said 'wets' in 9 and 'does not wet' in 0, while guessing that metals alone are wetted gets 50. No nitride, silica or passivated face was among these. The search can miss a form's lowest cluster, and the slab, its mesh or a sheet's cell can be too small. A search of twice the effort from another seed, on 25 random pairs whose surface mostly stays intact, ended over 0.1 eV lower for 8 of 129 structures and as much higher for 1 (by at most 1.2 eV, or 11% of that one's binding against free atoms). It found 6 forms that the first hadn't, and missed 3. With a denser mesh (and a metal one layer thicker) or a wider sheet, the binding per atom of 12 clusters of four against free atoms moved by at most 0.09 eV (2%). Heaped less flat moved by at most 0.11 eV (10% of its mean size), but for one case whose new search missed the lowest heap, by 2.0 eV."], "members": [{"member": "2 atoms", "note": "Its own record lists doubts.", "PBEsol": 1.47, "r²SCAN+rVV10": 1.56, "RPBE": 1.3}, {"member": "3 atoms", "note": "Its own record lists doubts.", "PBEsol": 1.25, "r²SCAN+rVV10": 1.33, "RPBE": 1.09}, {"member": "4 atoms", "note": "Its own record lists doubts.", "PBEsol": 1.11, "r²SCAN+rVV10": 1.2, "RPBE": 0.97}, {"member": "5 atoms", "note": "Its own record lists doubts.", "PBEsol": 1.06, "r²SCAN+rVV10": 1.16, "RPBE": 0.93}, {"member": "6 atoms", "note": "Its own record lists doubts.", "PBEsol": 0.96, "r²SCAN+rVV10": 1.02, "RPBE": 0.81}], "agreement": {"margin": 0.04, "all methods": {"on_each_member's_sign": {"agree": 5, "disagree": 0}, "on_each_pair's_order": {"agree": 9, "disagree": 0, "too_close_to_tell": 1}}, "r²SCAN+rVV10 against PBEsol": {"on_each_member's_sign": {"agree": 5, "disagree": 0}, "on_each_pair's_order": {"agree": 9, "disagree": 0, "too_close_to_tell": 1}, "mean_difference": 0.084, "mean_absolute_difference_as_percent_of_the_mean_size": 7.2, "mean_absolute_difference_in_changes_between_members_as_percent_of_their_mean_size": 7.4}, "RPBE against PBEsol": {"on_each_member's_sign": {"agree": 5, "disagree": 0}, "on_each_pair's_order": {"agree": 9, "disagree": 0, "too_close_to_tell": 1}, "mean_difference": -0.15, "mean_absolute_difference_as_percent_of_the_mean_size": 12.8, "mean_absolute_difference_in_changes_between_members_as_percent_of_their_mean_size": 8.3}}}, {"quantity": "heaped less flat, for the whole cluster (positive if flat is lower), in eV", "methods_and_checks": ["Slab DFT in our DFT code, on the lowest flat and heaped clusters that a search with learned potentials and DFT found. Each semilocal method relaxed those, and any hybrid's or VASP's values are single points. A positive binding is a gain. One that breaks or much stretches a bond of the slab counts as reacted, and is used only where no other was found, or where most clusters react. A cluster is heaped if an atom sits on top of others, or stands over 1.2 Å above one and clearly further from the slab, so an upright one counts. Any other is called flat, and can be tilted, puckered or even three-dimensional. Either may be a saddle. This method missed our own marks against measurements. In r²SCAN+rVV10, dimers' binding on metals had a median error of 47% (0.09 eV; always guessing the measured median gives 34%), too strong in 6 of 14, with the right sign in 10 of 11 changes over 0.1 eV. Lone atoms' binding, nearly all on metals, had a median error of 26% (0.53 eV; always guessing the measured median gives 15%), too strong in 21 of 26, with the right sign in 48 of 62 changes over 0.1 eV. Whether the flat cluster of six is the lower gave the observed wetting in 50 of 59 pairs, and wrongly said 'wets' in 9 and 'does not wet' in 0, while guessing that metals alone are wetted gets 50. No nitride, silica or passivated face was among these. The search can miss a form's lowest cluster, and the slab, its mesh or a sheet's cell can be too small. A search of twice the effort from another seed, on 25 random pairs whose surface mostly stays intact, ended over 0.1 eV lower for 8 of 129 structures and as much higher for 1 (by at most 1.2 eV, or 11% of that one's binding against free atoms). It found 6 forms that the first hadn't, and missed 3. With a denser mesh (and a metal one layer thicker) or a wider sheet, the binding per atom of 12 clusters of four against free atoms moved by at most 0.09 eV (2%). Heaped less flat moved by at most 0.11 eV (10% of its mean size), but for one case whose new search missed the lowest heap, by 2.0 eV."], "members": [{"member": "4 atoms", "note": "Its own record lists doubts.", "PBEsol": 1.77, "r²SCAN+rVV10": 1.78, "RPBE": 1.6}, {"member": "5 atoms", "note": "Its own record lists doubts.", "PBEsol": 1.01, "r²SCAN+rVV10": 0.98, "RPBE": 0.86}, {"member": "6 atoms", "note": "Its own record lists doubts.", "PBEsol": -0.35, "r²SCAN+rVV10": -0.4, "RPBE": -0.42}], "agreement": {"margin": 0.05, "all methods": {"on_each_member's_sign": {"agree": 3, "disagree": 0}, "on_each_pair's_order": {"agree": 3, "disagree": 0}}, "r²SCAN+rVV10 against PBEsol": {"on_each_member's_sign": {"agree": 3, "disagree": 0}, "on_each_pair's_order": {"agree": 3, "disagree": 0}, "mean_difference": -0.0233, "mean_absolute_difference_as_percent_of_the_mean_size": 2.9, "mean_absolute_difference_in_changes_between_members_as_percent_of_their_mean_size": 2.8}, "RPBE against PBEsol": {"on_each_member's_sign": {"agree": 3, "disagree": 0}, "on_each_pair's_order": {"agree": 3, "disagree": 0}, "mean_difference": -0.13, "mean_absolute_difference_as_percent_of_the_mean_size": 12.5, "mean_absolute_difference_in_changes_between_members_as_percent_of_their_mean_size": 4.7}}}]}